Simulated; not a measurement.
{"series": "Pairs of W on a site of In with a defect on a site of Ga in crystalline InGaZnO4 with Ga and Zn ordered, at the charge +1", "what_changes": "the partner", "about": "These values are gathered from the members' own records, and the series may have further members that aren't given here. A pair of members is compared in the methods that have both. The methods disagree on it if two put it in opposite orders, each by more than any stated margin, and it's otherwise too close to tell if one is within that margin. Signs are counted likewise. A percentage is null where the mean size is within the margin. Agreement between methods doesn't show that they're right.", "quantities": [{"quantity": "the relaxation volume with the Fermi level tied to the conduction band's edge, in Å³", "methods_and_checks": ["Plane-wave PAW DFT, from supercells' stresses, with each method on its own lattice. Against measurements, and as a share of their mean size, HSE06 missed the volumes of 12 dopants in Si, Ge, GaAs and diamond by 20% on average, the pressure shifts of 16 levels in Si, Ge, GaAs and InP by 19%, and the traceless dipoles of 6 defects in Si and diamond by 26%, with every clear sign right. Most of those levels' shifts are largely the band's own. No other host was checked, and so no oxide or nitride."], "members": [{"member": "Zn on a site of Ga", "HSE06": 8.0, "DD-r²SCAN": 7.2, "r²SCAN": 6.5}, {"member": "a vacancy of Ga", "HSE06": 7.7, "DD-r²SCAN": 6.2, "HSEsol": 5.5}], "agreement": {"margin": 0.7, "all methods": {"on_each_member's_sign": {"agree": 2, "disagree": 0}, "on_each_pair's_order": {"agree": 0, "disagree": 0, "too_close_to_tell": 1}}, "DD-r²SCAN against HSE06": {"on_each_member's_sign": {"agree": 2, "disagree": 0}, "on_each_pair's_order": {"agree": 0, "disagree": 0, "too_close_to_tell": 1}, "mean_difference": -1.15, "mean_absolute_difference_as_percent_of_the_mean_size": 14.6, "mean_absolute_difference_in_changes_between_members_as_percent_of_their_mean_size": null}}}]}